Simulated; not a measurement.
{"series": "Ordered monolayers: R = phenyl; bare AlN(10-10); 3.24 molecules per nm²", "what_changes": "the head", "about": "These values are gathered from the members' own records, and the series may have further members that aren't given here. A pair of members is compared in the methods that have both. The methods disagree on it if two put it in opposite orders, each by more than any stated margin, and it's otherwise too close to tell if one is within that margin. Signs are counted likewise. A percentage is null where the mean size is within the margin. Agreement between methods doesn't show that they're right.", "quantities": [{"quantity": "the energy of the equation, per molecule, in eV", "methods_and_checks": ["Plane-wave PAW DFT in VASP 6.6.1, at 0 K with no vibrations. rev-vdW-DF2 relaxed the structures, and r²SCAN+rVV10, optB88-vdW and BEEF-vdW are single points on those. These calculations missed our marks against measured monolayers, as their changes of work function are off by 69 to 87%, mostly too negative, and their energies are unchecked. A second, harder search of 55 random layers found a packing over 0.1 eV lower for 3 of them, by up to 0.3 eV (16%). It moved their changes of work function, which depend strongly on the packing, by about 0.14 eV (12%) on average, and by up to 1.6 eV."], "members": [{"member": "R–COOH → RCOO* + H*", "rev-vdW-DF2": -4.83, "r²SCAN+rVV10": -5.15, "optB88-vdW": -5.09, "BEEF-vdW": -4.58}, {"member": "R–NH₂ → RNH₂*", "note": "Protons moved as it relaxed. In each cell the molecules have given 1 to the face, where by the equation they give none. The values are of the relaxed structure.", "rev-vdW-DF2": -3.14, "r²SCAN+rVV10": -3.4, "optB88-vdW": -3.33, "BEEF-vdW": -2.73}, {"member": "R–OH → RO* + H*", "rev-vdW-DF2": -3.91, "r²SCAN+rVV10": -4.17, "optB88-vdW": -4.1, "BEEF-vdW": -3.53}, {"member": "R–PO(OH)₂ → RPO₃H* + H*", "note": "Protons moved as it relaxed. In each cell the molecules have given 2 to the face, where by the equation they give 1. The values are of the relaxed structure.", "rev-vdW-DF2": -6.78, "r²SCAN+rVV10": -7.22, "optB88-vdW": -7.08, "BEEF-vdW": -6.49}, {"member": "R–SH → RS* + H*", "rev-vdW-DF2": -3.35, "r²SCAN+rVV10": -3.54, "optB88-vdW": -3.51, "BEEF-vdW": -3.03}, {"member": "R–SO₃H → RSO₃* + H*", "rev-vdW-DF2": -5.13, "r²SCAN+rVV10": -5.5, "optB88-vdW": -5.42, "BEEF-vdW": -4.81}], "agreement": {"margin": 0.1, "all methods": {"on_each_member's_sign": {"agree": 6, "disagree": 0}, "on_each_pair's_order": {"agree": 15, "disagree": 0}}, "r²SCAN+rVV10 against rev-vdW-DF2": {"on_each_member's_sign": {"agree": 6, "disagree": 0}, "on_each_pair's_order": {"agree": 15, "disagree": 0}, "mean_difference": -0.307, "mean_absolute_difference_as_percent_of_the_mean_size": 6.8, "mean_absolute_difference_in_changes_between_members_as_percent_of_their_mean_size": 6.7}, "optB88-vdW against rev-vdW-DF2": {"on_each_member's_sign": {"agree": 6, "disagree": 0}, "on_each_pair's_order": {"agree": 15, "disagree": 0}, "mean_difference": -0.232, "mean_absolute_difference_as_percent_of_the_mean_size": 5.1, "mean_absolute_difference_in_changes_between_members_as_percent_of_their_mean_size": 4.4}, "BEEF-vdW against rev-vdW-DF2": {"on_each_member's_sign": {"agree": 6, "disagree": 0}, "on_each_pair's_order": {"agree": 15, "disagree": 0}, "mean_difference": 0.328, "mean_absolute_difference_as_percent_of_the_mean_size": 7.3, "mean_absolute_difference_in_changes_between_members_as_percent_of_their_mean_size": 4.4}}}, {"quantity": "the change of work function, in eV", "methods_and_checks": ["Plane-wave PAW DFT in VASP 6.6.1, at 0 K with no vibrations. rev-vdW-DF2 relaxed the structures, and r²SCAN+rVV10, optB88-vdW and BEEF-vdW are single points on those. These calculations missed our marks against measured monolayers, as their changes of work function are off by 69 to 87%, mostly too negative, and their energies are unchecked. A second, harder search of 55 random layers found a packing over 0.1 eV lower for 3 of them, by up to 0.3 eV (16%). It moved their changes of work function, which depend strongly on the packing, by about 0.14 eV (12%) on average, and by up to 1.6 eV."], "members": [{"member": "R–COOH → RCOO* + H*", "rev-vdW-DF2": -1.76, "r²SCAN+rVV10": -1.78, "optB88-vdW": -1.77, "BEEF-vdW": -1.69}, {"member": "R–NH₂ → RNH₂*", "note": "Protons moved as it relaxed. In each cell the molecules have given 1 to the face, where by the equation they give none. The values are of the relaxed structure.", "rev-vdW-DF2": -0.81, "r²SCAN+rVV10": -0.78, "optB88-vdW": -0.8, "BEEF-vdW": -0.7}, {"member": "R–OH → RO* + H*", "rev-vdW-DF2": -0.85, "r²SCAN+rVV10": -0.82, "optB88-vdW": -0.85, "BEEF-vdW": -0.75}, {"member": "R–PO(OH)₂ → RPO₃H* + H*", "note": "Protons moved as it relaxed. In each cell the molecules have given 2 to the face, where by the equation they give 1. The values are of the relaxed structure.", "rev-vdW-DF2": 0.67, "r²SCAN+rVV10": 0.79, "optB88-vdW": 0.69, "BEEF-vdW": 0.88}, {"member": "R–SH → RS* + H*", "rev-vdW-DF2": -0.46, "r²SCAN+rVV10": -0.42, "optB88-vdW": -0.45, "BEEF-vdW": -0.37}, {"member": "R–SO₃H → RSO₃* + H*", "rev-vdW-DF2": -1.56, "r²SCAN+rVV10": -1.54, "optB88-vdW": -1.57, "BEEF-vdW": -1.46}], "agreement": {"margin": 0.3, "all methods": {"on_each_member's_sign": {"agree": 6, "disagree": 0}, "on_each_pair's_order": {"agree": 13, "disagree": 0, "too_close_to_tell": 2}}, "r²SCAN+rVV10 against rev-vdW-DF2": {"on_each_member's_sign": {"agree": 6, "disagree": 0}, "on_each_pair's_order": {"agree": 13, "disagree": 0, "too_close_to_tell": 2}, "mean_difference": 0.0367, "mean_absolute_difference_as_percent_of_the_mean_size": 4.3, "mean_absolute_difference_in_changes_between_members_as_percent_of_their_mean_size": 4.9}, "optB88-vdW against rev-vdW-DF2": {"on_each_member's_sign": {"agree": 6, "disagree": 0}, "on_each_pair's_order": {"agree": 13, "disagree": 0, "too_close_to_tell": 2}, "mean_difference": 0.00333, "mean_absolute_difference_as_percent_of_the_mean_size": 1.0, "mean_absolute_difference_in_changes_between_members_as_percent_of_their_mean_size": 1.4}, "BEEF-vdW against rev-vdW-DF2": {"on_each_member's_sign": {"agree": 6, "disagree": 0}, "on_each_pair's_order": {"agree": 13, "disagree": 0, "too_close_to_tell": 2}, "mean_difference": 0.113, "mean_absolute_difference_as_percent_of_the_mean_size": 11.1, "mean_absolute_difference_in_changes_between_members_as_percent_of_their_mean_size": 4.9}}}]}